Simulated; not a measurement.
{"series": "Ni clusters on Si(111), with one H on each top Si atom", "what_changes": "the number of atoms", "about": "These values are gathered from the members' own records, and the series may have further members that aren't given here. A pair of members is compared in the methods that have both. The methods disagree on it if two put it in opposite orders, each by more than any stated margin, and it's otherwise too close to tell if one is within that margin. Signs are counted likewise. A percentage is null where the mean size is within the margin. Agreement between methods doesn't show that they're right.", "quantities": [{"quantity": "energy per atom over the bulk metal, in eV", "methods_and_checks": ["Slab DFT in our DFT code, on the lowest flat and heaped clusters that a search with learned potentials and DFT found. Each semilocal method relaxed those, and any hybrid's or VASP's values are single points. A positive binding is a gain. One that breaks or much stretches a bond of the slab counts as reacted, and is used only where no other was found, or where most clusters react. A cluster is heaped if an atom sits on top of others, or stands over 1.2 Å above one and clearly further from the slab, so an upright one counts. Any other is called flat, and can be tilted, puckered or even three-dimensional. Either may be a saddle. This method missed our own marks against measurements. In r²SCAN+rVV10, dimers' binding on metals had a median error of 47% (0.09 eV; always guessing the measured median gives 34%), too strong in 6 of 14, with the right sign in 10 of 11 changes over 0.1 eV. Lone atoms' binding, nearly all on metals, had a median error of 26% (0.53 eV; always guessing the measured median gives 15%), too strong in 21 of 26, with the right sign in 48 of 62 changes over 0.1 eV. Whether the flat cluster of six is the lower gave the observed wetting in 50 of 59 pairs, and wrongly said 'wets' in 9 and 'does not wet' in 0, while guessing that metals alone are wetted gets 50. No nitride, silica or passivated face was among these. The search can miss a form's lowest cluster, and the slab, its mesh or a sheet's cell can be too small. A search of twice the effort from another seed, on 25 random pairs whose surface mostly stays intact, ended over 0.1 eV lower for 8 of 129 structures and as much higher for 1 (by at most 1.2 eV, or 11% of that one's binding against free atoms). It found 6 forms that the first hadn't, and missed 3. With a denser mesh (and a metal one layer thicker) or a wider sheet, the binding per atom of 12 clusters of four against free atoms moved by at most 0.09 eV (2%). Heaped less flat moved by at most 0.11 eV (10% of its mean size), but for one case whose new search missed the lowest heap, by 2.0 eV."], "members": [{"member": "2 atoms", "note": "The cluster that the energies use lies wholly beneath the slab's top layer, so they say nothing of how the metal binds to this surface or wets it. The surface reacts, and a lower structure may well have been missed.", "r²SCAN+rVV10": 0.82, "PBEsol": 0.47, "rev-vdW-DF2": 0.8}, {"member": "3 atoms", "note": "The cluster that the energies use lies wholly beneath the slab's top layer, so they say nothing of how the metal binds to this surface or wets it. The surface reacts, and a lower structure may well have been missed.", "r²SCAN+rVV10": 0.67, "PBEsol": 0.33, "rev-vdW-DF2": 0.63}], "agreement": {"margin": 0.04, "all methods": {"on_each_member's_sign": {"agree": 2, "disagree": 0}, "on_each_pair's_order": {"agree": 1, "disagree": 0}}, "PBEsol against r²SCAN+rVV10": {"on_each_member's_sign": {"agree": 2, "disagree": 0}, "on_each_pair's_order": {"agree": 1, "disagree": 0}, "mean_difference": -0.345, "mean_absolute_difference_as_percent_of_the_mean_size": 46.3, "mean_absolute_difference_in_changes_between_members_as_percent_of_their_mean_size": 6.7}, "rev-vdW-DF2 against r²SCAN+rVV10": {"on_each_member's_sign": {"agree": 2, "disagree": 0}, "on_each_pair's_order": {"agree": 1, "disagree": 0}, "mean_difference": -0.03, "mean_absolute_difference_as_percent_of_the_mean_size": 4.0, "mean_absolute_difference_in_changes_between_members_as_percent_of_their_mean_size": 13.3}}}]}